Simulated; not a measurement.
{"formula": "NbMnB2", "space_group": "Pnma", "property": "plasma frequency and Fermi velocity", "method": {"name": "r²SCAN", "program": "The DFT code and BoltzTraP2 26.3.1", "known_error": "In our tests on 28 metals, its plasma frequencies missed the measured ones by 13% in the median and were mostly too high, most of all in the magnets Fe and FeSn, at 1.7 and 2.6 times the measured."}, "notes": ["BoltzTraP2 interpolated the bands from 2573 irreducible k-points. The sums over the Fermi surface are at 300 K, without spin–orbit coupling. The plasma frequency is Drude's, unscreened. All electrons are taken to have one mean free path λ, which isn't calculated. Correlations that make electrons heavier are left out.", "These are the figures of the magnetic order that is given, and can change much with that order.", "The remaining notes are on the crystal's structure and ground state.", "r²SCAN can give a metal moments that are too large, or that the real one lacks, and can choose the wrong order."], "values": {"plasma_frequency_eV": 2.35, "rms_fermi_velocity_1e5_m_per_s": 2.48, "resistivity_times_mean_free_path_1e-16_ohm_m2": 23.5, "lowest_plasma_frequency_eV": 1.99, "highest_plasma_frequency_eV": 2.55, "resistivity_times_mean_free_path_along_best_axis_1e-16_ohm_m2": 19.8, "resistivity_times_mean_free_path_along_worst_axis_1e-16_ohm_m2": 32.5}, "structure": {"cell": {"a": 6.169, "b": 3.076, "c": 8.318}, "sites": [["Nb", "4c", 0.1351, 0.25, 0.131], ["Mn", "4c", 0.4903, 0.25, 0.8921], ["B", "4c", 0.1634, 0.25, 0.8286], ["B", "4c", 0.2437, 0.25, 0.4214]], "relaxed_in": "r²SCAN", "starting_structure": "a guess, made by putting other elements into another crystal's structure, and relaxing or resizing it with learned potentials"}, "ground_state": {"method": "r²SCAN", "program": "dft", "energy_above_hull_meV_per_atom": 88, "magnetic_order": "antiferromagnetic"}, "notes_on_the_results": {"notes": ["The plasma frequency is 2.55 eV along b, 2.48 along c and 1.99 along a, with a root mean square of 2.35. On their own k-mesh, these sums have 0.34 states per eV and atom at the Fermi level.", "The resistivity times λ is 19.8 × 10⁻¹⁶ Ω m² along b, 21.7 along c and 32.5 along a, with a harmonic mean of 23.5."]}, "run_times": {"this_property": ["r²SCAN single point with band energies, 11 runs (16 atoms, 560 k-points, spin-polarised): from 24 s (bands at 126 k-points) to 44 s (bands at 643 k-points) on 16 vCPUs (AMD EPYC), summing to 6.7 min.", "BoltzTraP2, band interpolation and Boltzmann transport, 4 runs (16 atoms, 12 bands): from 5 s (126 irreducible k-points) to 42 s (2,573 irreducible k-points) on 4 vCPUs (AMD EPYC), summing to 61 s.", "Together these used 1.9 vCPU-hours."]}}